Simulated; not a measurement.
{"title": "Diffusion of Ar through Ta, as an interstitial", "series": ["Ar in elemental metals, between the sites", "Light impurities in Ta, between the sites"], "method": "Plane-wave PAW DFT in VASP 6.6.1, in a neutral periodic cell of the ideal crystal, of fixed size, with no spin–orbit coupling. The supercells have no spin, though PBEsol tested the guest's main structures for a moment. The learned potentials PET-OMat-S 1.0 and PET-MAD-S 1.6 proposed structures and shaped the optimiser's steps, and give none of the values. r²SCAN relaxed them with quicker settings: a coarse 2×2×2 k-mesh, a smearing of 0.2 eV, a cutoff of 400 eV, and softer PAW datasets, some with fewer semicore shells. Those also gave the guest's force constants, by central differences with the host held still. Its final energies are single points at 500 eV, with the recommended or harder datasets, on a 4×4×4 mesh in the coarse mesh's density (Harris's energy), extrapolated from a smearing of 0.1 eV to none. For those each structure was given any symmetry that it had within 0.1 Å, and stretched to those datasets' lattice, which was relaxed at 800 eV. r²SCAN+rVV10, PBEsol and RPBE gave single points at those structures on the coarse mesh, stretched to each one's own lattice (for r²SCAN+rVV10 only to first order, by the pressure), and take r²SCAN's correction for the mesh and its force constants. Each relaxed its own gases and elements.", "search": "Between them the potentials found 2 forms and tried 24 paths. r²SCAN's runs on those that could matter numbered 2 for single points, 1 for relaxations and 1 for searches for saddles. Each new saddle that converged was followed down to its ends. Twenty random cases were searched again, harder and from another seed but with the same potentials. They gave no path that was over 0.02 eV (1%) lower. The guest may push out a host atom that stays near, but the crystal has no other defect. In a real film, grain boundaries are often much faster than the lattice.", "definitions": "A migration barrier is the highest saddle of the lowest path found on which the guest can travel without end in those directions, over its lowest form. Directions are on the conventional cell's three axes. The diffusivity is a lone interstitial's, from harmonic transition-state theory for each hop found, summed over the crystal's network of them. It counts only the guest's own vibrations, and leaves out the host's, tunnelling, recrossing, expansion, melting and changes of phase. The theory fails where a barrier is under a few kT, and an error of 0.1 eV is 0.75 decades at 400 °C. The activation energy and D₀ are those of the tangent to ln D against 1/kT. The permeability is the interstitials' steady flux times a film's thickness, with 1 bar of each named gas on one side and no guest on the other. It assumes a dilute solution, surfaces in equilibrium with the gases, and that no compound of the guest forms, so under a reactive gas it's only a coefficient, to be scaled down to the guest's real activity. A relaxation volume is the defect's swelling of the crystal at a fixed shape: the rise in the cell's pressure times its volume, over the bulk modulus for an even scaling of the perfect crystal. A free crystal's can differ much where the crystal is anisotropic or its atoms shift under pressure, and a small one even in sign. The strain energy is roughly what the even swelling would release, and hasn't been taken off.", "known_errors": "We found no sound measurement for this sort of guest and host, so these values are unchecked. In tests, a still finer mesh moved barriers by up to 0.04 eV (3%) in eight cases, harder datasets at 600 eV by up to 0.01 eV (1%) in six, and a self-consistent density by as much in five. The fine mesh's own correction can be 0.2 eV (about 10%), so the path that the coarse one chose may not be quite the lowest. The cell's size wasn't tested. Relaxation volumes come from the coarse mesh, and were up to 12% off for five interstitials, and probably about 20% for copper's vacancy, though one doubtful test gave 50%. A hop that seemed to lie well under the highest had only one single point, which can miss its top.", "host": {"name": "Ta", "structure": "body-centred cubic", "space_group": "Im-3m (229)", "r²SCAN lattice constants, Å": [3.308, 3.308, 3.308], "r²SCAN bulk modulus, under a uniform stretch with no relaxation, GPa": 202, "supercell": "108 sites, about 14 Å or more from their images"}, "traps": "In r²SCAN, a vacancy binds this guest by 4.41 eV. With vacancies in equilibrium, r²SCAN has only about 10^-11 of the guests as interstitials at 400 °C. So a measured diffusivity would be that much lower, unless the guest moves faster with vacancies, which wasn't calculated. Such traps lower the effective diffusivity, but not the steady permeation by interstitials.", "values": {"migration barrier in all three dimensions, eV": {"static": {"r²SCAN": 0.64, "r²SCAN+rVV10": 0.67, "PBEsol": 0.65, "RPBE": 0.5}, "with zero-point energies": {"r²SCAN": 0.63, "r²SCAN+rVV10": 0.66, "PBEsol": 0.64, "RPBE": 0.49}}, "agreement": "r²SCAN, r²SCAN+rVV10, PBEsol and RPBE put the lowest static barrier from 0.50 to 0.67 eV, a spread of 27% of r²SCAN's value.", "diffusivity": {"log₁₀ D, with D in m²/s": {"100 °C": {"r²SCAN": -15.7, "r²SCAN+rVV10": -16.1, "PBEsol": -15.8, "RPBE": -13.7}, "400 °C": {"r²SCAN": -11.8, "r²SCAN+rVV10": -12.0, "PBEsol": -11.9, "RPBE": -10.7}, "800 °C": {"r²SCAN": -10.1, "r²SCAN+rVV10": -10.2, "PBEsol": -10.1, "RPBE": -9.4}}, "activation energy at 400 °C, eV": {"r²SCAN": 0.64, "r²SCAN+rVV10": 0.67, "PBEsol": 0.65, "RPBE": 0.5}, "log₁₀ D₀ at 400 °C, with D₀ in m²/s": {"r²SCAN": -7.0, "r²SCAN+rVV10": -7.0, "PBEsol": -7.0, "RPBE": -7.0}}, "log₁₀ of the permeability, in atoms m⁻¹ s⁻¹": {"under Ar": {"100 °C": {"r²SCAN": -110.4, "r²SCAN+rVV10": -108.5, "PBEsol": -108.3, "RPBE": -115.6}, "400 °C": {"r²SCAN": -54.4, "r²SCAN+rVV10": -53.4, "PBEsol": -53.2, "RPBE": -57.3}, "800 °C": {"r²SCAN": -28.4, "r²SCAN+rVV10": -27.8, "PBEsol": -27.7, "RPBE": -30.3}}}}, "the lowest form, in r²SCAN": {"form": "The guest lies 1.65 Å from the nearest site, which is one of Ta.", "guest's nearest atoms' distances, Å": {"Ta": [2.27, 2.27, 2.48, 2.48, 2.48, 2.48]}, "guest's Bader charge, e": -0.71, "guest's Bader volume, Å³": 13.4, "quanta of the guest's vibrations, meV": [27, 27, 55], "relaxation volume, Å³": 20.8, "strain energy of the fixed cell, eV": 0.14, "atoms around the guest (x y z from it, Å)": "Ta 0.00 0.00 -2.27; Ta 0.00 0.00 2.27; Ta 1.76 -1.76 0.00; Ta -1.76 1.76 0.00; Ta 1.76 1.76 0.00; Ta -1.76 -1.76 0.00; Ta -3.32 0.00 1.68; Ta 0.00 -3.32 1.68"}, "the highest saddle for travel in all three dimensions, in r²SCAN": {"on a hop in which": "the guest moves 1.65 Å", "form": "The guest lies 1.85 Å from the nearest site, which is one of Ta.", "guest's nearest atoms' distances, Å": {"Ta": [2.33, 2.33, 2.33, 2.33]}, "guest's Bader charge, e": -0.6, "guest's Bader volume, Å³": 13.8, "quanta of the guest's vibrations across the path, meV": [43, 43], "relaxation volume, Å³": 23.4, "strain energy of the fixed cell, eV": 0.18, "atoms around the guest (x y z from it, Å)": "Ta 0.95 0.00 -2.13; Ta -0.95 2.13 0.00; Ta 0.95 0.00 2.13; Ta -0.95 -2.13 0.00; Ta -2.51 0.00 1.71; Ta 2.51 -1.71 0.00; Ta 2.51 1.71 0.00; Ta -2.51 0.00 -1.71"}, "path": {"about": "These hops can be repeated without end, with any steps between forms that differ by under 0.35 Å, which are taken to have no barrier and aren't listed. Energies here are r²SCAN's with the quicker settings, which can be 0.1 eV or more off, over form A, which is the lowest. A form with no energy wasn't fully relaxed in DFT, and its shape may be a learned potential's.", "forms": {"A": {"energy, eV": 0.0, "form": "The guest lies 1.65 Å from the nearest site, which is one of Ta.", "guest's nearest atoms' distances, Å": {"Ta": [2.27, 2.27, 2.48, 2.48, 2.48, 2.48]}}}, "hops": [{"from": "A", "to": "A", "in which": "the guest moves 1.65 Å", "top, eV": 0.64}]}, "run_times": ["a perfect crystal, relaxed in r²SCAN in VASP, 3 runs (1 atoms): 37 to 83 s each on 32 vCPUs (AMD EPYC, Intel Xeon).", "a perfect crystal, relaxed in PBEsol in VASP, 2 runs (1 atoms): 37 to 65 s each on 32 vCPUs (AMD EPYC, Intel Xeon).", "a perfect crystal, relaxed in RPBE in VASP, 2 runs (1 atoms): 53 to 56 s each on 32 vCPUs (AMD EPYC).", "a perfect crystal, relaxed in r²SCAN+rVV10 in VASP, 2 runs (1 atoms): 51 to 73 s each on 32 vCPUs (AMD EPYC).", "a reference gas, relaxed in r²SCAN in VASP, with its vibrations (1 atoms): 55 s on 16 vCPUs (AMD EPYC).", "a reference gas, relaxed in PBEsol in VASP, with its vibrations (1 atoms): 25 s on 16 vCPUs (Intel Xeon).", "a reference gas, relaxed in RPBE in VASP, with its vibrations (1 atoms): 31 s on 16 vCPUs (AMD EPYC).", "a reference gas, relaxed in r²SCAN+rVV10 in VASP, with its vibrations (1 atoms): 80 s on 16 vCPUs (Intel Xeon).", "single points in r²SCAN and r²SCAN+rVV10 in VASP, with Bader charges by critic2, and r²SCAN's levels on the fine mesh, 3 runs (108 to 109 atoms): 4,610 to 6,689 s each on 32 vCPUs (AMD EPYC, Intel Xeon).", "a PBEsol single point in VASP, on the coarse mesh, 3 runs (108 to 109 atoms): 1,255 to 1,658 s each on 16 vCPUs (AMD EPYC, Intel Xeon).", "a RPBE single point in VASP, on the coarse mesh, 3 runs (108 to 109 atoms): 1,222 to 2,021 s each on 16 vCPUs (AMD EPYC, Intel Xeon).", "a search for forms and paths with the learned potential PET-OMat-S 1.0, which only proposes structures (109 atoms): 188 s on 8 vCPUs (Intel Xeon).", "a search for forms and paths with the learned potential PET-MAD-S 1.6, which only proposes structures (109 atoms): 319 s on 8 vCPUs (Intel Xeon).", "the choice of the next runs, with any further paths from the learned potential PET-OMat-S 1.0, 3 runs: 2 to 3 s each on 4 vCPUs (AMD EPYC, Intel Xeon).", "a r²SCAN single point in VASP, to screen a proposed structure, 2 runs (109 atoms): 1,374 to 1,485 s each on 16 vCPUs (AMD EPYC).", "a r²SCAN relaxation in VASP, with the guest's force constants (109 atoms): 8,150 s on 32 vCPUs (AMD EPYC).", "a r²SCAN search for a saddle in VASP, with the guest's force constants and a descent to its ends (109 atoms): 7,634 s on 32 vCPUs (AMD EPYC).", "PBEsol single points in VASP, with and without spin, 2 runs (109 atoms): 2,798 to 4,333 s each on 16 vCPUs (AMD EPYC, Intel Xeon)."]}